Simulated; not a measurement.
{"formula": "Ca5AsN5", "space_group": "Pbcm", "property": "effective masses", "method": {"name": "r²SCAN without spin–orbit coupling or phonons, as the bare bands' conductivity masses, averaged over each edge's carriers at 300 K", "program": "The DFT code and BoltzTraP2 26.3.1", "known_error": "In our tests against HSE06 with spin–orbit coupling, r²SCAN's mean masses were 8% off for the electrons of 12 semiconductors and 13% off for the holes of nine, which were mostly too light."}, "notes": ["A carrier's mass is the harmonic mean over directions.", "The distance to the next band is the least at one k-point, among the states within 0.1 eV of the edge.", "The remaining notes are on the crystal's structure and ground state.", "The gap in r²SCAN is typically 20 to 30% too narrow, by our tests."], "structure": {"cell": {"a": 5.985, "b": 16.571, "c": 6.775}, "sites": [["Ca", "4c", 0.0429, 0.25, 0], ["Ca", "4d", 0.1864, 0.0798, 0.25], ["Ca", "4d", 0.4913, 0.7344, 0.25], ["Ca", "8e", 0.2916, 0.5751, 0.0086], ["As", "4d", 0.2927, 0.4072, 0.25], ["N", "4d", 0.0105, 0.4458, 0.25], ["N", "4d", 0.1352, 0.6744, 0.25], ["N", "4d", 0.4877, 0.4917, 0.25], ["N", "8e", 0.3603, 0.1554, 0.5333]], "relaxed_in": "r²SCAN", "starting_structure": "a guess, made by putting other elements into another crystal's structure, and relaxing or resizing it with learned potentials"}, "values": {"electron_mass_mₑ": 0.43, "electron_masses_by_direction_mₑ": {"along b": 0.37, "along c": 0.44, "along a": 0.5}, "electron_density_of_states_mass_mₑ": 0.41, "effective_density_of_conduction_states_at_300_K_per_cm3": 6.7e+18, "conduction_bottom_at": "Γ", "distance_to_the_next_conduction_band_eV": 0.49, "hole_mass_mₑ": 2.9, "hole_masses_by_direction_mₑ": {"along a": 2.2, "along c": 2.6, "along b": 4.9}, "hole_density_of_states_mass_mₑ": 4.7, "effective_density_of_valence_states_at_300_K_per_cm3": 2.5e+20, "valence_top_at": "Γ", "distance_to_the_next_valence_band_eV": 0.0}, "ground_state": {"method": "r²SCAN", "program": "dft", "energy_above_hull_meV_per_atom": 0, "magnetic_order": "none"}, "run_times": {"this_property": ["r²SCAN single point with band energies, 6 runs (44 atoms, 18 k-points): from 17 s (bands at 24 k-points) to 2.4 min (bands at 320 k-points) on 16 vCPUs (AMD EPYC), summing to 7.5 min.", "BoltzTraP2, band interpolation and Boltzmann transport (44 atoms, 14 bands, 408 irreducible k-points): 11 s on 4 vCPUs (AMD EPYC).", "Together these used 2.0 vCPU-hours."]}}